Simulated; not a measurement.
{"subject": "a clean grain boundary", "material": "NiAl (CsCl type)", "boundary": "Σ21 (541)[-111] symmetric tilt boundary", "method": "Plane-wave PAW DFT in our DFT code, at 0 K, without vibrations or spin–orbit coupling. The cell is a periodic bicrystal of 116 atoms, with two equivalent boundaries about 13 Å apart. r²SCAN relaxed its atoms (to 0.01 eV/Å, from a shaken start in place of the program's test for saddles) and its third vector, with the other two held at r²SCAN's bulk lattice. The boundary's energy is the bicrystal's excess over the perfect crystal, on the same k-points in the plane. The work of separation is the energy to part one boundary into two faces in the same repeat, so it has no plastic work and no larger reconstruction. The faces are as the cut leaves them, and may keep part of the boundary. r²SCAN relaxed the faces on a coarser mesh, and their energy is on the bicrystal's. The values in PBEsol and RPBE are single points on r²SCAN's structures, scaled evenly to each method's own bulk volume. The bicrystal's mesh has 64 k-points, a Gaussian smearing of 0.15 eV is extrapolated to none, and the smooth cutoff's middle is 480 eV in r²SCAN, 450 eV in PBEsol and 450 eV in RPBE. The search for lower electronic states was on for these energies.", "search": "Potentials only proposed the structures. 1,691 trials, many with annealing, varied the grains' slide and the boundary's number of atoms, in repeats of up to 2 coincidence cells, at the crystal's own composition. Most ran on the learned potential NEP89, and the learned potential PET-MAD ranked the best. The first two searches, which were independent, ended on the same energy. r²SCAN relaxed 5 candidates, and this is the lowest that ended soundly, or the simplest within 0.003 J/m² plus 0.7% of it. The cut is the weakest that the potential found among 99 flat and wavy ones.", "lab_check": "Our energies of conducting compounds' boundaries have no lab check, as we found no usable measurement.", "our_tests": "These are of samples from all our crystals. Of 62 boundaries searched again, about three times as long and from other seeds, 4 fell by 3 to 5% in energy and no other by over 1%. In 30, grains 1.7 times as thick changed the energy by 1.3% on average (at most 6.5%), and the excess volume by 0.03 Å (10% of its mean). Relaxing 13 again, with no symmetry and the program's own tolerances and test for saddles, left 12 within 0.5%, while one grain of the other transformed. On six, VASP's r²SCAN was within 3% of our DFT code's in the work of separation, and in the energy within 4%, or 0.003 J/m² for a twin of 0.02.", "doubts": ["Its work of separation is an upper bound, as a larger repeat or a further search may find a weaker cut.", "Some of these results are doubtful; see the notes after them."], "geometry": {"relation": "The upper grain is the lower one turned by 180° about the boundary's normal.", "disorientation_deg": 21.8, "lower_grain's_directions": {"x": "[-111]", "y": "[1-23]"}, "r²SCAN_lattice_constants_A": [2.864, 2.864, 2.864], "in_series": ["symmetric tilt about [-111], at 21.8° (the tilt angle, which is 0° on (110))"]}, "boundary_energy_J_m2": {"r²SCAN": 1.245, "PBEsol": 1.167, "RPBE": 1.022}, "work_of_separation_J_m2": {"r²SCAN": 2.64, "PBEsol": 2.8, "RPBE": 2.13}, "agreement": "The methods agree on the sign of the boundary's energy, and span 18% of r²SCAN's value. The methods agree on the sign of the work of separation, and span 25% of r²SCAN's value.", "r²SCAN_form": {"about": "A bond joins unlike atoms within 3.1 Å, so any between like atoms go uncounted. An atom is disturbed if its nearest shells, of twelve or more atoms, lie, as a root mean square, over a tenth of the shortest bond from their places in either grain. A hole's radius is the distance from its middle to the nearest nucleus. Counts are for one boundary.", "excess_volume_A3_per_A2": 0.21, "repeat_in_coincidence_cells": 1, "repeat's_area_A2": 53.1, "the_boundary's_plane_is": "no mirror or glide plane", "disturbed_atoms_per_nm2": 50.8, "net_bonds_missing_per_nm2": 11.3, "bonds_cut_in_separation_per_nm2": 33.9, "shortest_distances_A": {"bicrystal": {"Al–Al": 2.62, "Al–Ni": 2.3, "Ni–Ni": 2.51}, "bulk": {"Al–Al": 2.86, "Al–Ni": 2.48, "Ni–Ni": 2.86}}, "roomiest_hole's_radius_A": {"bicrystal": 1.87, "bulk": 1.6}}, "r²SCAN_sites": {"about": "The 12 most disturbed of the boundary's unlike sites, and then the bulk's.", "columns": ["element", "height_over_the_boundary_A", "in_each_repeat", "bonds", "shortest_bond_A", "mean_bond_A", "voronoi_volume_A3", "bader_charge_e"], "rows": [["Ni", 0.13, 1, 6, 2.33, 2.5, 12.5, -1.53], ["Al", 0.06, 1, 6, 2.3, 2.48, 12.7, 1.73], ["Ni", 0.94, 1, 7, 2.33, 2.43, 11.6, -2.14], ["Al", 0.92, 1, 7, 2.33, 2.43, 11.7, 1.95], ["Ni", -1.91, 1, 7, 2.3, 2.41, 11.3, -2.55], ["Al", -1.91, 1, 7, 2.33, 2.43, 11.5, 1.87], ["Ni", -0.59, 1, 8, 2.47, 2.65, 13.6, -1.3], ["Ni", -0.75, 1, 7, 2.31, 2.41, 11.1, -2.37], ["Al", -0.76, 1, 7, 2.33, 2.42, 11.3, 1.92], ["Ni", 1.78, 1, 8, 2.46, 2.59, 13.0, -1.66], ["Al", 1.73, 1, 8, 2.46, 2.54, 12.7, 1.78], ["Al", 2.61, 1, 7, 2.37, 2.45, 11.7, 1.91], ["Ni", "bulk", null, 8, 2.48, 2.48, 11.7, -1.94], ["Al", "bulk", null, 8, 2.48, 2.48, 11.7, 1.94]]}, "r²SCAN_other_forms": [{"repeat_in_coincidence_cells": 1, "boundary_energy_J_m2": 1.265, "excess_volume_A3_per_A2": 0.27}, {"repeat_in_coincidence_cells": 1, "boundary_energy_J_m2": 1.312, "excess_volume_A3_per_A2": 0.32}], "r²SCAN_structure": {"about": "The relaxed bicrystal, in Cartesian Å. One boundary lies at z = 13.02, and the other at about 0.", "cell": [[4.96, 0.0, 0.0], [0.0, 10.715, 0.0], [0.0, 0.0, 26.047]], "atoms": ["Al 2.42 3.83 0.06", "Ni 4.88 3.82 0.13", "Al 0.84 5.89 0.92", "Ni 3.31 5.88 0.94", "Ni 0.06 8.23 1.21", "Al 2.53 8.26 1.22", "Ni 1.65 10.61 1.30", "Al 4.13 10.59 1.34", "Al 0.83 2.18 1.73", "Ni 3.34 2.22 1.78", "Ni 4.86 4.41 2.57", "Al 2.42 4.42 2.61", "Al 4.18 6.77 3.02", "Ni 1.72 6.77 3.02", "Ni 3.40 9.11 3.30", "Al 0.90 9.10 3.31", "Al 2.48 0.66 3.58", "Ni 4.95 0.66 3.59", "Ni 1.55 2.85 4.15", "Al 4.06 2.87 4.18", "Al 0.82 5.21 4.71", "Ni 3.31 5.21 4.73", "Al 2.56 7.56 5.14", "Ni 0.10 7.57 5.15", "Ni 1.70 9.85 5.48", "Al 4.18 9.85 5.50", "Ni 3.21 1.39 5.89", "Al 0.75 1.38 5.91", "Al 2.41 3.67 6.41", "Ni 4.89 3.67 6.42", "Al 4.17 6.00 6.88", "Ni 1.69 5.99 6.90", "Ni 3.41 8.33 7.31", "Al 0.92 8.32 7.32", "Al 2.49 10.60 7.70", "Ni 0.02 10.58 7.76", "Al 4.03 2.12 8.10", "Ni 1.52 2.14 8.13", "Ni 3.30 4.45 8.63", "Al 0.82 4.47 8.67", "Ni 0.05 6.77 9.04", "Al 2.54 6.75 9.07", "Ni 1.84 9.11 9.50", "Al 4.26 9.12 9.53", "Ni 3.26 0.60 9.95", "Al 0.81 0.56 10.03", "Ni 4.78 2.82 10.24", "Al 2.35 2.86 10.24", "Al 4.25 5.30 10.95", "Ni 1.82 5.33 11.04", "Ni 3.46 7.61 11.11", "Al 0.94 7.63 11.12", "Al 2.53 9.65 12.11", "Al 4.17 1.18 12.21", "Ni 1.70 1.19 12.23", "Al 0.80 3.48 12.27", "Ni 3.27 3.44 12.28", "Ni 0.03 9.52 12.43", "Al 2.54 6.88 13.08", "Ni 0.08 6.90 13.16", "Al 4.12 4.82 13.95", "Ni 1.65 4.83 13.96", "Ni 4.90 2.48 14.24", "Al 2.43 2.45 14.25", "Ni 3.31 0.10 14.32", "Al 0.83 0.13 14.37", "Al 4.13 8.53 14.75", "Ni 1.62 8.50 14.81", "Ni 0.10 6.30 15.60", "Al 2.54 6.29 15.63", "Al 0.78 3.95 16.04", "Ni 3.24 3.95 16.04", "Ni 1.56 1.60 16.32", "Al 4.06 1.62 16.33", "Al 2.48 10.06 16.61", "Ni 0.01 10.06 16.62", "Ni 3.41 7.86 17.17", "Al 0.90 7.84 17.21", "Al 4.14 5.51 17.73", "Ni 1.65 5.50 17.76", "Al 2.40 3.16 18.17", "Ni 4.86 3.15 18.18", "Ni 3.26 0.86 18.51", "Al 0.78 0.86 18.52", "Ni 1.75 9.33 18.92", "Al 4.21 9.34 18.93", "Al 2.55 7.05 19.44", "Ni 0.07 7.05 19.44", "Al 0.79 4.72 19.91", "Ni 3.27 4.72 19.92", "Ni 1.55 2.39 20.34", "Al 4.04 2.39 20.35", "Al 2.47 0.12 20.73", "Ni 4.94 0.13 20.78", "Al 0.93 8.60 21.12", "Ni 3.44 8.58 21.16", "Ni 1.66 6.26 21.65", "Al 4.14 6.24 21.70", "Ni 4.91 3.94 22.07", "Al 2.42 3.97 22.09", "Ni 3.12 1.60 22.53", "Al 0.70 1.60 22.55", "Ni 1.70 10.11 22.97", "Al 4.15 10.15 23.06", "Ni 0.18 7.89 23.26", "Al 2.61 7.86 23.27", "Al 0.71 5.41 23.97", "Ni 3.15 5.38 24.07", "Ni 1.50 3.11 24.13", "Al 4.02 3.09 24.14", "Al 2.43 1.07 25.14", "Al 0.79 9.54 25.23", "Ni 3.26 9.52 25.26", "Al 4.16 7.23 25.29", "Ni 1.69 7.27 25.30", "Ni 4.93 1.19 25.45"]}, "notes_on_the_results": {"doubts": ["On average its cut runs about 2 Å to one side of the boundary's plane, so one face may keep most or all of the boundary."]}, "run_times": ["search for the boundary's low forms, on the learned potential NEP89 (in LAMMPS) and the learned potential PET-MAD, 2 runs: 1,149 to 1,316 s each on 16 vCPUs (AMD EPYC).", "r²SCAN relaxation of the bulk, in our DFT code (2 atoms): 13 s on 16 vCPUs (AMD EPYC).", "r²SCAN relaxation of one form of the boundary, with single points of it and of the perfect crystal, in our DFT code, 5 runs (108 to 120 atoms): 290 to 566 s each on 16 vCPUs (AMD EPYC, Intel Xeon).", "r²SCAN single points of the bicrystal and the perfect crystal, in our DFT code, 3 runs (108 to 116 atoms): 552 to 678 s each on 32 vCPUs (AMD EPYC, Intel Xeon).", "search for the weakest cut, on the learned potential PET-MAD (116 atoms): 112 s on 16 vCPUs (AMD EPYC).", "r²SCAN relaxation and single point of the cleaved cell, in our DFT code (116 atoms): 850 s on 32 vCPUs (AMD EPYC).", "PBEsol relaxation of the bulk, in our DFT code (2 atoms): 12 s on 16 vCPUs (AMD EPYC).", "PBEsol single points of the bicrystal and the perfect crystal, in our DFT code (116 atoms): 587 s on 16 vCPUs (AMD EPYC).", "PBEsol single point of the cleaved cell, in our DFT code (116 atoms): 405 s on 32 vCPUs (AMD EPYC).", "RPBE relaxation of the bulk, in our DFT code (2 atoms): 17 s on 16 vCPUs (AMD EPYC).", "RPBE single points of the bicrystal and the perfect crystal, in our DFT code (116 atoms): 621 s on 16 vCPUs (AMD EPYC).", "RPBE single point of the cleaved cell, in our DFT code (116 atoms): 358 s on 32 vCPUs (AMD EPYC)."]}